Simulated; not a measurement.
{"material": "Fd-3m HfW₂(100) on Pnma BaCO₃(101)", "family": "metals on semiconductors and insulators", "design": {"substrate": "BaCO3", "film": "HfW2", "fit": 1}, "method": "One abrupt interface between two stoichiometric slabs in vacuum, at 0 K, with the film strained to the substrate. Indices are on the axes of each space group's standard setting. Each crystal was relaxed beforehand in r²SCAN+rVV10 in VASP. The learned potential PET-MAD ranked its faces and endings, and with D3 chose the arrangement, and but for magnetic metals and some other magnets set the film's thinning and inner displacements and each slab's far face, which DFT holds as they are. r²SCAN+rVV10 in our DFT code (PAW, 480 eV, dipole correction) relaxed up to 6 Å on each side of the interface, and the same atoms of each slab alone, for up to three pairs of endings. The values are those of the pair with the highest work of separation less the cost of its two cuts, which is the potential's less what the bare slabs gain in DFT. Band edges are those of the unstrained bulk crystals in HSE06, plus any spin–orbit shift from r²SCAN in VASP, lined up by the atoms' potentials in each slab's middle, and followed to the interface along any field there.", "check_against_measurements": {"summary": "The barriers were compared with published measurements on 249 pairs, whatever face was measured and with a pair's two barriers related by its measured gap, and were 0.45 eV off for electrons and 0.53 for holes (root mean square), with the largest misses on wide gaps. Their differences between two substrates under one metal beat predicting none, though for electrons only narrowly without the gaps of over 5 eV, but those between two metals on one substrate didn't: they were 0.44 eV off against 0.38, though 70% of those measured at 0.2 eV or more had the right sign. The works were compared with those of 62 pairs, mostly from liquid drops on ceramics or glass and then raised by 28% (the median by which the solid metals' calculated surface energies exceed their liquids' measured surface tensions), and were 0.76 J/m² too high on average, most of all on nitrides, SiC and diamond, and their differences were worse than predicting none (1.04 against 0.54 J/m²). The dipole is unchecked. Where two metals' barriers were calculated to differ by 0.65 eV or more, the measured difference was typically a third of that, so a ranking of metals is the calculation's, and may not hold in real contacts. The 25 electron barriers that were calculated at 0.6 eV or less, with 1.5 eV or more for holes, were 0.5 eV too low on average. About a fifth of the library was added after this comparison: most of its magnets, ordered alloys and semimetals, every crystal of over 24 atoms, and those with Pr, Nd or a noble gas. Eleven electron barriers with those metals, seven of them Cr's, were then 0.77 eV off, or 0.43 without Cr on BN, which was 2.2 eV too low. Three more were stopped unfinished.", "properties": {"electron barrier": {"bar": "missed, with an error in a change of substrate of 0.63 eV, against a bar of 0.40 and 1.31 for predicting no change", "least_change_taken_as_resolved": "0.65 eV"}, "hole barrier": {"bar": "missed, with an error in a change of substrate of 0.80 eV, against a bar of 0.40 and 1.71 for predicting no change", "least_change_taken_as_resolved": "0.8 eV"}}, "failed": {"a barrier's change between two metals on one substrate": "an error of 0.44 eV, against a bar of 0.40 and 0.38 for predicting no change", "work of separation": "an error in a change of 1.04 J/m², against a bar of 0.45 and 0.54 for predicting no change"}}, "known_limit": "Against measurements of liquid metals on crystals with a gap, this method's works of separation did worse than predicting no change. They are those of ideal, clean faces, and can be many times the measured ones, above all on diamond, SiC and nitrides.", "warnings": ["Nothing tests how far the two crystals would react in time, or whether this interface could be grown. Other faces, endings or oxygen contents can give very different values."], "substrate": {"formula": "BaCO3", "space_group": "Pnma", "lattice_lengths_A": [6.271, 5.323, 8.919], "face": "(101)", "cells_in_the_ending": 1, "outer_planes_before_relaxing": "O₂, BaC at 0.3 Å, O₃ at 0.9 Å, BaC at 1.2 Å", "on_the_relaxed_bare_face": "each element's outermost atom lies at a depth of 0.0 Å for O, 0.3 Å for C and 0.4 Å for Ba", "hse06_gap_eV": 6.26, "r2scan_rvv10_gap_without_spin_orbit_coupling_eV": 4.91, "spin_orbit_coupling_included": true, "bare_ionisation_energy_eV": 6.38, "bare_electron_affinity_eV": 0.12}, "film": {"formula": "HfW2", "space_group": "Fd-3m", "lattice_lengths_A": [7.558, 7.558, 7.558], "face": "(100)", "cells_in_the_ending": 1, "outer_planes_before_relaxing": "Hf, W₂ at 0.9 Å, Hf at 1.9 Å, W₂ at 2.8 Å", "on_the_relaxed_bare_face": "each element's outermost atom lies at a depth of 0.0 Å for Hf and 0.7 Å for W", "note": "The lattice lengths are the unstrained crystal's, and the bare levels the strained film's.", "bare_work_function_eV": 3.81}, "fit": "2 cells of HfW₂(100) on 1 of BaCO₃(101), with [011] along [010], in 58.0 Å² and 122 atoms; the film is strained by +2.0% and −0.4% in the plane and −0.6% along its normal", "values": {"electron_barrier_eV": 2.25, "hole_barrier_eV": 4.02, "work_of_separation_J_per_m2": 1.16, "shortest_distance_across_A": 2.12, "interface_dipole_eV": 1.44}, "standard_errors": {}, "definitions": {"electron_barrier_eV": "The substrate's conduction edge less the Fermi level.", "hole_barrier_eV": "The Fermi level less the substrate's valence edge.", "work_of_separation_J_per_m2": "The energy to part the interface into two relaxed slabs, with the film still strained.", "shortest_distance_across_A": "The shortest distance between an atom of the substrate and one of the film.", "interface_dipole_eV": "How far joining raises the film's levels against the substrate's, from where a common vacuum level puts them."}, "search": ["the learned potential PET-MAD, with D3's dispersion, relaxed 32 placings of 2 pairs of endings, and has a work of separation of 1.16 J/m² for this one", "BaCO₃ ends, before relaxing and in one cell of its face, in O₂, BaC at 0.3 Å, O₃ at 0.9 Å, BaC at 1.2 Å", "HfW₂ ends, before relaxing and in one cell of its face, in Hf, W₂ at 0.9 Å, Hf at 1.9 Å, W₂ at 2.8 Å"], "other_endings": ["in the same DFT with HfW₂ ending in W₂, Hf at 0.9 Å, W₂ at 1.9 Å, Hf at 2.8 Å, which ranks 0.09 J/m² behind: electron barrier 1.57 eV, hole barrier 4.69 eV, dipole +2.44 eV and work of separation 1.07 J/m², with a bare work function of 4.13 eV for HfW₂ and W–O nearest across (its joined cell's furthest atom, of O, moved 1.42 Å; less sure, for a rearranged joined cell)"], "bonding": "shortest distance across 2.12 Å (Hf–O, the film's atom first); contacts within 1.17 times their covalent radii and 0.7 Å of both atoms' shortest: Hf–O 3.4 per nm² at 2.12–2.13 Å, W–Ba 5.2 per nm² at 3.44–4.00 Å", "structure": {"cell_A": [[5.323, 0.0, 0.0], [0.0, 10.903, 0.0], [0.0, 0.0, 48.0]], "symbols": "O O Ba C O O O Ba C O O C Ba O O O C Ba O O O O Ba C O O O Ba C O O C Ba O O O C Ba O O O O Ba C O O O Ba C O O C Ba O O O C Ba O O O O Ba C O O O Ba C O O C Ba O O O C Ba O O W W Hf W W Hf W W Hf W W Hf W W Hf W W Hf W W Hf W W Hf W W Hf W W Hf W W Hf W W Hf W W Hf W W Hf", "substrate_atoms": 80, "positions_from_the_learned_potential_A": [[5.11, 10.7, 7.35], [2.86, 10.71, 7.34], [1.32, 2.09, 7.71], [3.98, 0.34, 7.64], [0.21, 4.52, 8.16], [2.44, 4.51, 8.17], [3.98, 1.5, 8.25], [1.33, 8.83, 8.45], [1.33, 5.09, 8.43], [1.33, 6.25, 9.03], [3.99, 8.29, 9.29], [3.99, 9.29, 10.09], [3.99, 5.66, 10.06], [1.33, 2.11, 10.33], [5.1, 9.82, 10.47], [2.87, 9.82, 10.47], [1.33, 3.22, 11.0], [3.99, 1.45, 11.03], [0.21, 3.75, 11.35], [2.45, 3.74, 11.36], [5.11, 7.01, 12.37], [2.87, 7.01, 12.37], [1.33, 9.32, 12.7], [3.99, 7.54, 12.75], [0.21, 0.95, 13.24], [2.45, 0.95, 13.24], [3.99, 8.63, 13.45], [1.33, 5.1, 13.56], [1.33, 1.48, 13.61], [1.33, 2.51, 14.4], [3.99, 4.62, 14.47], [3.99, 5.65, 15.25], [3.99, 2.04, 15.3], [1.33, 9.41, 15.41], [5.11, 6.18, 15.62], [2.87, 6.18, 15.62], [1.33, 10.49, 16.11], [3.99, 8.71, 16.16], [0.21, 0.12, 16.49], [2.45, 0.12, 16.49], [5.11, 3.4, 17.5], [2.87, 3.4, 17.5], [1.33, 5.72, 17.83], [3.99, 3.93, 17.88], [0.21, 8.25, 18.37], [2.45, 8.25, 18.37], [3.99, 5.02, 18.58], [1.33, 1.49, 18.69], [1.33, 8.78, 18.74], [1.33, 9.81, 19.53], [3.99, 1.01, 19.6], [3.99, 2.04, 20.38], [3.99, 9.33, 20.43], [1.33, 5.8, 20.54], [5.11, 2.57, 20.75], [2.87, 2.57, 20.75], [1.33, 6.89, 21.24], [3.99, 5.11, 21.29], [0.22, 7.4, 21.65], [2.44, 7.42, 21.63], [5.08, 10.62, 22.81], [2.85, 10.67, 22.67], [1.32, 2.12, 22.88], [3.96, 0.29, 23.07], [0.18, 4.59, 23.69], [2.41, 4.75, 23.5], [3.94, 1.42, 23.7], [1.36, 8.69, 23.81], [1.3, 5.17, 24.0], [1.3, 6.14, 24.85], [4.1, 8.1, 24.88], [3.96, 9.0, 25.77], [3.94, 5.59, 25.7], [1.12, 1.7, 25.68], [4.98, 9.23, 26.6], [2.92, 9.71, 25.86], [1.29, 2.87, 26.16], [3.85, 1.19, 26.34], [0.24, 3.45, 26.76], [2.38, 3.47, 26.09], [0.17, 10.53, 40.66], [0.17, 7.58, 40.66], [2.83, 0.88, 39.81], [4.15, 9.05, 38.96], [1.5, 9.05, 38.96], [0.16, 0.87, 38.01], [2.82, 7.69, 37.07], [2.82, 10.41, 37.07], [0.16, 9.05, 36.14], [1.49, 0.87, 35.18], [4.15, 0.87, 35.18], [2.82, 9.05, 34.24], [0.16, 10.41, 33.29], [0.16, 7.69, 33.29], [2.82, 0.86, 32.36], [4.15, 9.05, 31.41], [1.48, 9.05, 31.41], [0.15, 0.86, 30.47], [2.81, 7.66, 29.56], [2.78, 10.41, 29.6], [0.06, 9.04, 28.65], [0.17, 5.08, 40.66], [0.17, 2.12, 40.66], [2.83, 6.33, 39.81], [4.15, 3.6, 38.96], [1.5, 3.6, 38.96], [0.16, 6.32, 38.01], [2.82, 2.23, 37.07], [2.82, 4.96, 37.07], [0.16, 3.6, 36.14], [1.49, 6.32, 35.18], [4.15, 6.32, 35.18], [2.82, 3.6, 34.24], [0.17, 4.97, 33.3], [0.16, 2.23, 33.31], [2.83, 6.33, 32.34], [4.16, 3.61, 31.44], [1.5, 3.6, 31.46], [0.17, 6.33, 30.47], [2.84, 2.15, 29.7], [2.89, 5.05, 29.65], [0.23, 3.63, 28.86]], "relaxed_positions_A": [[5.11, 10.7, 7.35], [2.86, 10.71, 7.34], [1.32, 2.09, 7.71], [3.98, 0.34, 7.64], [0.21, 4.52, 8.16], [2.44, 4.51, 8.17], [3.98, 1.5, 8.25], [1.33, 8.83, 8.45], [1.33, 5.09, 8.43], [1.33, 6.25, 9.03], [3.99, 8.29, 9.29], [3.99, 9.29, 10.09], [3.99, 5.66, 10.06], [1.33, 2.11, 10.33], [5.1, 9.82, 10.47], [2.87, 9.82, 10.47], [1.33, 3.22, 11.0], [3.99, 1.45, 11.03], [0.21, 3.75, 11.35], [2.45, 3.74, 11.36], [5.11, 7.01, 12.37], [2.87, 7.01, 12.37], [1.33, 9.32, 12.7], [3.99, 7.54, 12.75], [0.21, 0.95, 13.24], [2.45, 0.95, 13.24], [3.99, 8.63, 13.45], [1.33, 5.1, 13.56], [1.33, 1.48, 13.61], [1.33, 2.51, 14.4], [3.99, 4.62, 14.47], [3.99, 5.65, 15.25], [3.99, 2.04, 15.3], [1.33, 9.41, 15.41], [5.11, 6.18, 15.62], [2.87, 6.18, 15.62], [1.33, 10.49, 16.11], [3.99, 8.71, 16.16], [0.21, 0.12, 16.49], [2.45, 0.12, 16.49], [5.11, 3.4, 17.5], [2.87, 3.4, 17.5], [1.33, 5.72, 17.83], [3.99, 3.93, 17.88], [0.21, 8.25, 18.37], [2.45, 8.25, 18.37], [3.99, 5.02, 18.58], [1.33, 1.49, 18.69], [1.33, 8.78, 18.74], [1.33, 9.81, 19.53], [3.99, 1.01, 19.6], [3.99, 2.04, 20.38], [3.99, 9.33, 20.43], [1.33, 5.8, 20.54], [5.11, 2.57, 20.75], [2.87, 2.57, 20.75], [1.33, 6.89, 21.24], [3.99, 5.11, 21.29], [0.21, 7.4, 21.64], [2.44, 7.43, 21.6], [5.08, 10.62, 22.75], [2.84, 10.64, 22.63], [1.32, 2.1, 22.95], [3.95, 0.27, 23.03], [0.13, 4.55, 23.61], [2.33, 4.81, 23.33], [3.92, 1.39, 23.67], [1.32, 8.68, 23.88], [1.23, 5.17, 23.89], [1.23, 6.12, 24.76], [4.07, 8.03, 24.88], [3.95, 8.98, 25.72], [3.86, 5.49, 25.68], [0.98, 1.53, 25.66], [4.98, 9.24, 26.52], [2.93, 9.72, 25.76], [1.17, 2.76, 25.99], [3.74, 1.18, 26.41], [0.21, 3.41, 26.64], [2.23, 3.36, 25.66], [0.14, 10.55, 40.58], [0.14, 7.59, 40.58], [2.8, 0.89, 39.73], [4.13, 9.07, 38.88], [1.48, 9.07, 38.88], [0.14, 0.89, 37.93], [2.8, 7.7, 36.99], [2.8, 10.43, 36.98], [0.14, 9.07, 36.05], [1.47, 0.89, 35.1], [4.13, 0.89, 35.1], [2.8, 9.07, 34.16], [0.13, 10.42, 33.22], [0.13, 7.71, 33.22], [2.79, 0.88, 32.29], [4.11, 9.06, 31.32], [1.45, 9.06, 31.31], [0.12, 0.89, 30.45], [2.78, 7.63, 29.51], [2.75, 10.48, 29.54], [0.04, 9.07, 28.61], [0.14, 5.1, 40.58], [0.14, 2.14, 40.58], [2.8, 6.35, 39.73], [4.13, 3.62, 38.88], [1.48, 3.62, 38.88], [0.14, 6.34, 37.93], [2.8, 2.25, 36.99], [2.8, 4.98, 36.98], [0.14, 3.62, 36.05], [1.47, 6.34, 35.1], [4.13, 6.34, 35.1], [2.8, 3.62, 34.16], [0.14, 4.98, 33.23], [0.14, 2.26, 33.23], [2.8, 6.35, 32.27], [4.14, 3.63, 31.35], [1.48, 3.62, 31.36], [0.13, 6.35, 30.44], [2.82, 2.22, 29.57], [2.84, 5.03, 29.52], [0.2, 3.62, 28.75]], "largest_force_eV_per_A": 0.245}, "run_times": ["structure search with the learned potential PET-MAD and D3 (122 atoms): 296 s on 16 vCPUs (Intel Xeon).", "r²SCAN+rVV10 potentials and edges of a bulk crystal in our DFT code (20 atoms): 6 s on 16 vCPUs (AMD EPYC).", "HSE06 band edges of a bulk crystal in our DFT code (20 atoms): 8 s on 16 vCPUs (AMD EPYC).", "r²SCAN+rVV10 relaxation of a slab in our DFT code, 5 runs (42 to 122 atoms): 57 to 1,120 s each on 16 vCPUs (AMD EPYC, Intel Xeon).", "r²SCAN+rVV10 single point of a slab in our DFT code, 5 runs (42 to 122 atoms): 67 to 542 s each on 16 vCPUs (Intel Xeon)."]}